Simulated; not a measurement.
{"material": "I4/mmm Ba₂ZnN₂(001) on P-62m SrAs(10-10)", "family": "junctions of semiconductors and insulators", "design": {"substrate": "SrAs", "film": "Ba2ZnN2", "fit": 1}, "method": "One abrupt interface between two stoichiometric slabs in vacuum, at 0 K, with the film strained to the substrate. Indices are on the axes of each space group's standard setting. Each crystal was relaxed beforehand in r²SCAN+rVV10 in VASP. The learned potential PET-MAD ranked its faces and endings, and with D3 chose the arrangement, and but for magnetic metals and some other magnets set the film's thinning and inner displacements and each slab's far face, which DFT holds as they are. r²SCAN+rVV10 in our DFT code (PAW, 480 eV, dipole correction) relaxed up to 6 Å on each side of the interface, and the same atoms of each slab alone, for up to three pairs of endings. The values are those of the pair with the highest work of separation less the cost of its two cuts, which is the potential's less what the bare slabs gain in DFT. Band edges are those of the unstrained bulk crystals in HSE06, plus any spin–orbit shift from r²SCAN in VASP, lined up by the atoms' potentials in each slab's middle, and followed to the interface along any field there.", "check_against_measurements": {"summary": "The valence offsets were compared with published measurements on 103 pairs, whatever face was measured, and the conduction offsets on 40, many of them derived from measured gaps. They were 0.91 and 0.93 eV off (root mean square). Half of the valence offsets were within 0.38 eV, but 19 missed by over 1 eV, and the worst by 3.9 eV. Sorted afterwards, those with a face that is said to be made neutral by a partly filled plane, or with a warning of a field, did no better than predicting no change, and those with a gap of over 6 eV were about 1.2 eV off. The work and the dipole are unchecked. About a fifth of the library was added after this comparison: most of its magnets, ordered alloys and semimetals, every crystal of over 24 atoms, and those with Pr, Nd or a noble gas.", "properties": {"valence offset": {"bar": "missed, with a mean error in a change of 0.92 eV, against a bar of 0.35 and 1.76 for predicting no change", "least_change_taken_as_resolved": "0.95 eV"}, "conduction offset": {"bar": "missed, with a mean error in a change of 0.70 eV, against a bar of 0.35 and 1.42 for predicting no change", "least_change_taken_as_resolved": "0.95 eV"}}}, "known_limit": "Our DFT code often warns that a k-mesh, which is shifted off Γ, lacks the crystal's symmetry. For 107 bulk crystals with that warning, the HSE06 gaps were within 0.1 eV of VASP's. Its effect on the slabs is untested.", "warnings": ["Nothing tests how far the two crystals would react in time, or whether this interface could be grown. Other faces, endings or oxygen contents can give very different values."], "caution": "Some of these results are doubtful; see the notes after them.", "substrate": {"formula": "SrAs", "space_group": "P-62m", "lattice_lengths_A": [8.263, 8.263, 6.242], "face": "(10-10)", "cells_in_the_ending": 1, "outer_planes_before_relaxing": "SrAs₂, Sr at 0.3 Å, Sr₂As₂ at 2.5 Å", "on_the_relaxed_bare_face": "each element's outermost atom lies at a depth of 0.0 Å for Sr and 0.0 Å for As", "hse06_gap_eV": 0.57, "r2scan_rvv10_gap_without_spin_orbit_coupling_eV": 0.3, "spin_orbit_coupling_included": true, "bare_ionisation_energy_eV": 3.37, "bare_electron_affinity_eV": 2.8}, "film": {"formula": "Ba2ZnN2", "space_group": "I4/mmm", "lattice_lengths_A": [4.146, 4.146, 12.914], "face": "(001)", "cells_in_the_ending": 1, "outer_planes_before_relaxing": "BaN, Zn at 2.0 Å", "on_the_relaxed_bare_face": "each element's outermost atom lies at a depth of 0.0 Å for Ba, 0.6 Å for N and 2.3 Å for Zn", "note": "The lattice lengths are the unstrained crystal's, and the bare levels the strained film's.", "hse06_gap_eV": 1.18, "r2scan_rvv10_gap_without_spin_orbit_coupling_eV": 0.67, "spin_orbit_coupling_included": true, "bare_ionisation_energy_eV": 2.28, "bare_electron_affinity_eV": 1.1}, "fit": "6 cells of Ba₂ZnN₂(001) on 2 of SrAs(10-10), with [010] along [1-210], in 103.2 Å² and 216 atoms; the film is strained by +0.4% and −0.4% in the plane and +0.3% along its normal", "values": {"valence_offset_eV": 0.39, "conduction_offset_eV": 1.0, "work_of_separation_J_per_m2": 0.78, "shortest_distance_across_A": 2.51, "interface_dipole_eV": -0.7, "alignment": "staggered (type II), with the lower conduction edge in SrAs and the higher valence edge in Ba₂ZnN₂"}, "standard_errors": {"valence_offset_eV": 0.2, "conduction_offset_eV": 0.2, "interface_dipole_eV": 0.2}, "definitions": {"valence_offset_eV": "The film's valence edge less the substrate's.", "conduction_offset_eV": "The film's conduction edge less the substrate's.", "work_of_separation_J_per_m2": "The energy to part the interface into two relaxed slabs, with the film still strained.", "shortest_distance_across_A": "The shortest distance between an atom of the substrate and one of the film.", "interface_dipole_eV": "How far joining raises the film's levels against the substrate's, from where a common vacuum level puts them.", "standard_errors": "Rough allowances for tied endings, a field in a slab, charge in r²SCAN's bands or a semimetal's gap on the k-mesh. They aren't statistical, and leave out the method's own error."}, "search": ["the learned potential PET-MAD, with D3's dispersion, relaxed 32 placings, and has a work of separation of 0.71 J/m² for this one", "SrAs ends, before relaxing and in one cell of its face, in SrAs₂, Sr at 0.3 Å, Sr₂As₂ at 2.5 Å", "Ba₂ZnN₂ ends, before relaxing and in one cell of its face, in BaN, Zn at 2.0 Å"], "other_endings": [], "bonding": "shortest distance across 2.51 Å (N–Sr, the film's atom first); contacts within 1.17 times their covalent radii and 0.7 Å of both atoms' shortest: N–Sr 2.9 per nm² at 2.51–2.55 Å, Ba–As 7.8 per nm² at 3.16–3.90 Å, Ba–Sr 1.9 per nm² at 3.35–3.91 Å", "structure": {"cell_A": [[0.0, 8.263, 0.0], [-12.484, 0.0, 0.0], [0.0, 0.0, 67.2]], "symbols": "Sr As As Sr Sr Sr As As Sr As As Sr Sr As As Sr Sr Sr As As Sr As As Sr Sr As As Sr Sr Sr As As Sr As As Sr Sr As As Sr Sr Sr As As Sr As As Sr Sr As As Sr Sr Sr As As Sr As As Sr Sr As As Sr Sr Sr As As Sr As As Sr Sr As As Sr Sr Sr As As Sr As As Sr Sr As As Sr Sr Sr As As Sr As As Sr Ba N Zn N Ba Ba N Zn N Ba Ba N Zn N Ba Ba N Zn N Ba Ba N Zn N Ba Ba N Zn N Ba Ba N Zn N Ba Ba N Zn N Ba Ba N Zn N Ba Ba N Zn N Ba Ba N Zn N Ba Ba N Zn N Ba Ba N Zn N Ba Ba N Zn N Ba Ba N Zn N Ba Ba N Zn N Ba Ba N Zn N Ba Ba N Zn N Ba Ba N Zn N Ba Ba N Zn N Ba Ba N Zn N Ba Ba N Zn N Ba Ba N Zn N Ba Ba N Zn N Ba", "substrate_atoms": 96, "positions_from_the_learned_potential_A": [[-3.12, 2.33, 7.37], [-1.25, 0.03, 7.45], [-5.0, 0.03, 7.46], [-6.24, 5.6, 7.6], [-6.25, 1.59, 9.81], [-3.12, 7.09, 9.75], [-1.86, 4.14, 9.65], [-4.38, 4.14, 9.65], [-6.24, 5.41, 11.96], [-1.28, 0.0, 12.13], [-4.97, 0.0, 12.13], [-3.12, 2.66, 12.28], [-3.12, 6.8, 14.36], [-1.28, 4.13, 14.51], [-4.97, 4.13, 14.51], [-6.24, 1.28, 14.68], [-6.24, 5.7, 16.9], [-3.12, 2.93, 16.9], [-1.88, 0.0, 16.9], [-4.37, 0.0, 16.9], [-6.24, 1.28, 19.12], [-1.28, 4.13, 19.28], [-4.97, 4.13, 19.28], [-3.12, 6.8, 19.44], [-3.12, 2.66, 21.51], [-1.28, 8.26, 21.67], [-4.97, 8.26, 21.67], [-6.24, 5.41, 21.83], [-6.24, 1.57, 24.05], [-3.12, 7.06, 24.05], [-1.88, 4.13, 24.05], [-4.37, 4.13, 24.05], [-6.24, 5.41, 26.27], [-1.28, 0.0, 26.44], [-4.97, 0.0, 26.44], [-3.12, 2.66, 26.59], [-3.12, 6.8, 28.67], [-1.28, 4.13, 28.82], [-4.97, 4.13, 28.82], [-6.24, 1.28, 28.99], [-6.3, 5.71, 31.07], [-3.1, 2.96, 31.14], [-1.86, 0.09, 31.23], [-4.38, 0.06, 31.15], [-6.0, 1.25, 33.6], [-1.2, 4.37, 33.58], [-5.0, 4.14, 33.4], [-3.21, 6.46, 33.16], [-9.36, 2.33, 7.37], [-7.5, 0.03, 7.45], [-11.24, 0.03, 7.46], [-12.48, 5.6, 7.6], [-0.0, 1.59, 9.81], [-9.36, 7.09, 9.75], [-8.11, 4.14, 9.65], [-10.62, 4.14, 9.65], [0.0, 5.41, 11.96], [-7.52, 0.0, 12.13], [-11.21, 0.0, 12.13], [-9.36, 2.66, 12.28], [-9.36, 6.8, 14.36], [-7.52, 4.13, 14.51], [-11.21, 4.13, 14.51], [0.0, 1.28, 14.68], [0.0, 5.7, 16.9], [-9.36, 2.93, 16.9], [-8.12, 0.0, 16.9], [-10.61, 0.0, 16.9], [0.0, 1.28, 19.12], [-7.52, 4.13, 19.28], [-11.21, 4.13, 19.28], [-9.36, 6.8, 19.44], [-9.36, 2.66, 21.51], [-7.52, 8.26, 21.67], [-11.21, 8.26, 21.67], [0.0, 5.41, 21.83], [0.0, 1.57, 24.05], [-9.36, 7.06, 24.05], [-8.12, 4.13, 24.05], [-10.61, 4.13, 24.05], [0.0, 5.41, 26.27], [-7.52, 0.0, 26.44], [-11.21, 0.0, 26.44], [-9.36, 2.66, 26.59], [-9.36, 6.8, 28.67], [-7.52, 4.13, 28.82], [-11.21, 4.13, 28.82], [0.0, 1.28, 28.99], [-12.43, 5.78, 31.12], [-9.38, 2.79, 31.14], [-8.1, 8.16, 31.4], [-10.6, 8.21, 31.51], [-0.24, 1.45, 33.71], [-7.44, 3.87, 33.22], [-11.24, 4.04, 33.26], [-9.17, 6.17, 33.85], [-4.89, 5.31, 59.83], [-2.81, 7.37, 59.45], [-2.81, 7.37, 57.64], [-2.82, 7.38, 55.82], [-0.74, 1.18, 55.68], [-2.82, 7.37, 53.25], [-0.74, 1.18, 53.06], [-4.9, 5.31, 51.24], [-4.9, 5.31, 49.41], [-2.82, 7.37, 49.22], [-4.9, 5.31, 46.77], [-2.82, 7.37, 46.59], [-2.82, 7.37, 44.76], [-2.82, 7.37, 42.94], [-0.74, 1.18, 42.75], [-2.84, 7.42, 40.27], [-0.74, 1.15, 39.91], [-4.57, 5.29, 38.51], [-0.69, 1.3, 36.2], [-1.89, 6.98, 36.2], [-0.73, 5.31, 59.83], [-11.13, 7.37, 59.45], [-11.14, 7.37, 57.64], [-11.14, 7.38, 55.82], [-9.06, 1.18, 55.68], [-11.14, 7.37, 53.25], [-9.06, 1.18, 53.06], [-0.74, 5.31, 51.24], [-0.74, 5.31, 49.41], [-11.14, 7.37, 49.22], [-0.74, 5.31, 46.77], [-11.14, 7.37, 46.59], [-11.14, 7.37, 44.76], [-11.14, 7.37, 42.94], [-9.06, 1.18, 42.75], [-11.09, 7.42, 40.27], [-9.05, 1.01, 40.32], [-0.53, 5.49, 38.69], [-9.49, 1.98, 36.94], [-10.65, 7.96, 36.29], [-9.05, 5.31, 59.83], [-6.97, 7.37, 59.45], [-6.98, 7.37, 57.64], [-6.98, 7.38, 55.82], [-4.9, 1.18, 55.68], [-6.98, 7.37, 53.25], [-4.9, 1.18, 53.06], [-9.06, 5.31, 51.24], [-9.06, 5.31, 49.41], [-6.98, 7.37, 49.22], [-9.06, 5.31, 46.77], [-6.98, 7.37, 46.59], [-6.98, 7.37, 44.76], [-6.98, 7.37, 42.94], [-4.9, 1.18, 42.75], [-6.98, 7.37, 40.24], [-4.95, 1.08, 39.73], [-8.93, 5.58, 38.17], [-5.35, 0.98, 36.05], [-6.04, 6.56, 35.85], [-4.89, 1.18, 59.83], [-2.81, 3.24, 59.45], [-2.81, 3.24, 57.64], [-2.82, 3.25, 55.82], [-0.74, 5.31, 55.68], [-2.82, 3.24, 53.25], [-0.74, 5.31, 53.06], [-4.9, 1.18, 51.24], [-4.9, 1.18, 49.41], [-2.82, 3.24, 49.22], [-4.9, 1.18, 46.77], [-2.82, 3.24, 46.59], [-2.82, 3.24, 44.76], [-2.82, 3.24, 42.94], [-0.74, 5.31, 42.75], [-2.81, 3.16, 40.26], [-0.95, 5.05, 40.35], [-5.11, 0.97, 37.91], [-12.28, 6.23, 37.24], [-3.2, 2.98, 35.98], [-0.73, 1.18, 59.83], [-11.13, 3.24, 59.45], [-11.14, 3.24, 57.64], [-11.14, 3.25, 55.82], [-9.06, 5.31, 55.68], [-11.14, 3.24, 53.25], [-9.06, 5.31, 53.06], [-0.74, 1.18, 51.24], [-0.74, 1.18, 49.41], [-11.14, 3.24, 49.22], [-0.74, 1.18, 46.77], [-11.14, 3.24, 46.59], [-11.14, 3.24, 44.76], [-11.14, 3.24, 42.94], [-9.06, 5.31, 42.75], [-11.16, 3.26, 40.33], [-9.08, 5.27, 39.97], [-0.71, 1.23, 38.07], [-8.66, 5.89, 36.36], [-11.33, 3.78, 36.4], [-9.05, 1.18, 59.83], [-6.97, 3.24, 59.45], [-6.98, 3.24, 57.64], [-6.98, 3.25, 55.82], [-4.9, 5.31, 55.68], [-6.98, 3.24, 53.25], [-4.9, 5.31, 53.06], [-9.06, 1.18, 51.24], [-9.06, 1.18, 49.41], [-6.98, 3.24, 49.22], [-9.06, 1.18, 46.77], [-6.98, 3.24, 46.59], [-6.98, 3.24, 44.76], [-6.98, 3.24, 42.94], [-4.9, 5.31, 42.75], [-6.95, 3.27, 40.3], [-5.01, 5.23, 40.25], [-9.16, 1.42, 38.58], [-3.93, 5.39, 36.84], [-7.38, 3.17, 36.35]], "relaxed_positions_A": [[-3.12, 2.33, 7.37], [-1.25, 0.03, 7.45], [-5.0, 0.03, 7.46], [-6.24, 5.6, 7.6], [-6.25, 1.59, 9.81], [-3.12, 7.09, 9.75], [-1.86, 4.14, 9.65], [-4.38, 4.14, 9.65], [-6.24, 5.41, 11.96], [-1.28, 0.0, 12.13], [-4.97, 0.0, 12.13], [-3.12, 2.66, 12.28], [-3.12, 6.8, 14.36], [-1.28, 4.13, 14.51], [-4.97, 4.13, 14.51], [-6.24, 1.28, 14.68], [-6.24, 5.7, 16.9], [-3.12, 2.93, 16.9], [-1.88, 0.0, 16.9], [-4.37, 0.0, 16.9], [-6.24, 1.28, 19.12], [-1.28, 4.13, 19.28], [-4.97, 4.13, 19.28], [-3.12, 6.8, 19.44], [-3.12, 2.66, 21.51], [-1.28, 8.26, 21.67], [-4.97, 8.26, 21.67], [-6.24, 5.41, 21.83], [-6.24, 1.57, 24.05], [-3.12, 7.06, 24.05], [-1.88, 4.13, 24.05], [-4.37, 4.13, 24.05], [-6.24, 5.41, 26.27], [-1.28, 0.0, 26.44], [-4.97, 0.0, 26.44], [-3.12, 2.66, 26.59], [-3.12, 6.8, 28.67], [-1.28, 4.13, 28.82], [-4.97, 4.13, 28.82], [-6.24, 1.28, 28.99], [-6.3, 5.7, 31.09], [-3.1, 2.99, 31.18], [-1.86, 0.09, 31.23], [-4.38, 0.07, 31.14], [-5.98, 1.27, 33.6], [-1.22, 4.4, 33.63], [-4.98, 4.19, 33.46], [-3.22, 6.52, 33.22], [-9.36, 2.33, 7.37], [-7.5, 0.03, 7.45], [-11.24, 0.03, 7.46], [-12.48, 5.6, 7.6], [-0.0, 1.59, 9.81], [-9.36, 7.09, 9.75], [-8.11, 4.14, 9.65], [-10.62, 4.14, 9.65], [0.0, 5.41, 11.96], [-7.52, 0.0, 12.13], [-11.21, 0.0, 12.13], [-9.36, 2.66, 12.28], [-9.36, 6.8, 14.36], [-7.52, 4.13, 14.51], [-11.21, 4.13, 14.51], [0.0, 1.28, 14.68], [0.0, 5.7, 16.9], [-9.36, 2.93, 16.9], [-8.12, 0.0, 16.9], [-10.61, 0.0, 16.9], [0.0, 1.28, 19.12], [-7.52, 4.13, 19.28], [-11.21, 4.13, 19.28], [-9.36, 6.8, 19.44], [-9.36, 2.66, 21.51], [-7.52, 8.26, 21.67], [-11.21, 8.26, 21.67], [0.0, 5.41, 21.83], [0.0, 1.57, 24.05], [-9.36, 7.06, 24.05], [-8.12, 4.13, 24.05], [-10.61, 4.13, 24.05], [0.0, 5.41, 26.27], [-7.52, 0.0, 26.44], [-11.21, 0.0, 26.44], [-9.36, 2.66, 26.59], [-9.36, 6.8, 28.67], [-7.52, 4.13, 28.82], [-11.21, 4.13, 28.82], [0.0, 1.28, 28.99], [-12.43, 5.76, 31.14], [-9.38, 2.79, 31.18], [-8.09, 8.17, 31.41], [-10.61, 8.21, 31.46], [-0.25, 1.44, 33.72], [-7.42, 3.88, 33.26], [-11.26, 4.03, 33.29], [-9.19, 6.17, 33.88], [-4.88, 5.31, 59.9], [-2.8, 7.38, 59.52], [-2.81, 7.38, 57.71], [-2.81, 7.38, 55.89], [-0.73, 1.18, 55.75], [-2.81, 7.38, 53.32], [-0.73, 1.18, 53.13], [-4.89, 5.31, 51.31], [-4.89, 5.31, 49.48], [-2.81, 7.38, 49.29], [-4.89, 5.31, 46.84], [-2.81, 7.38, 46.66], [-2.81, 7.38, 44.83], [-2.81, 7.38, 43.01], [-0.73, 1.18, 42.82], [-2.84, 7.41, 40.31], [-0.72, 1.15, 39.9], [-4.62, 5.27, 38.55], [-0.69, 1.3, 36.19], [-1.91, 6.97, 36.27], [-0.72, 5.31, 59.9], [-11.12, 7.38, 59.52], [-11.13, 7.38, 57.71], [-11.14, 7.38, 55.89], [-9.06, 1.18, 55.75], [-11.13, 7.38, 53.32], [-9.05, 1.18, 53.13], [-0.73, 5.31, 51.31], [-0.73, 5.31, 49.48], [-11.13, 7.38, 49.29], [-0.73, 5.31, 46.84], [-11.13, 7.38, 46.66], [-11.13, 7.38, 44.83], [-11.13, 7.38, 43.01], [-9.05, 1.18, 42.82], [-11.1, 7.42, 40.31], [-9.05, 1.03, 40.37], [-0.57, 5.45, 38.73], [-9.46, 1.98, 36.97], [-10.66, 7.96, 36.37], [-9.04, 5.31, 59.9], [-6.96, 7.38, 59.52], [-6.97, 7.38, 57.71], [-6.98, 7.38, 55.89], [-4.89, 1.18, 55.75], [-6.97, 7.38, 53.32], [-4.89, 1.18, 53.13], [-9.05, 5.31, 51.31], [-9.05, 5.31, 49.48], [-6.97, 7.38, 49.29], [-9.05, 5.31, 46.84], [-6.97, 7.38, 46.66], [-6.97, 7.38, 44.83], [-6.97, 7.38, 43.01], [-4.89, 1.18, 42.82], [-6.97, 7.38, 40.3], [-4.95, 1.08, 39.72], [-8.92, 5.58, 38.18], [-5.3, 1.01, 36.03], [-6.06, 6.59, 35.89], [-4.88, 1.18, 59.9], [-2.8, 3.25, 59.52], [-2.81, 3.25, 57.71], [-2.81, 3.25, 55.89], [-0.73, 5.31, 55.75], [-2.81, 3.25, 53.32], [-0.73, 5.31, 53.13], [-4.89, 1.18, 51.31], [-4.89, 1.18, 49.48], [-2.81, 3.25, 49.29], [-4.89, 1.18, 46.84], [-2.81, 3.25, 46.66], [-2.81, 3.25, 44.83], [-2.81, 3.25, 43.01], [-0.73, 5.31, 42.82], [-2.81, 3.16, 40.31], [-0.96, 5.07, 40.41], [-5.09, 0.98, 37.9], [-12.3, 6.19, 37.29], [-3.18, 2.96, 36.02], [-0.72, 1.18, 59.9], [-11.12, 3.25, 59.52], [-11.13, 3.25, 57.71], [-11.14, 3.25, 55.89], [-9.06, 5.31, 55.75], [-11.13, 3.25, 53.32], [-9.05, 5.31, 53.13], [-0.73, 1.18, 51.31], [-0.73, 1.18, 49.48], [-11.13, 3.25, 49.29], [-0.73, 1.18, 46.84], [-11.13, 3.25, 46.66], [-11.13, 3.25, 44.83], [-11.13, 3.25, 43.01], [-9.05, 5.31, 42.82], [-11.14, 3.26, 40.36], [-9.06, 5.28, 39.98], [-0.71, 1.24, 38.07], [-8.7, 5.86, 36.36], [-11.31, 3.77, 36.44], [-9.04, 1.18, 59.9], [-6.96, 3.25, 59.52], [-6.97, 3.25, 57.71], [-6.98, 3.25, 55.89], [-4.89, 5.31, 55.75], [-6.97, 3.25, 53.32], [-4.89, 5.31, 53.13], [-9.05, 1.18, 51.31], [-9.05, 1.18, 49.48], [-6.97, 3.25, 49.29], [-9.05, 1.18, 46.84], [-6.97, 3.25, 46.66], [-6.97, 3.25, 44.83], [-6.97, 3.25, 43.01], [-4.89, 5.31, 42.82], [-6.95, 3.28, 40.35], [-5.0, 5.24, 40.31], [-9.11, 1.4, 38.62], [-3.98, 5.39, 36.89], [-7.35, 3.19, 36.39]], "largest_force_eV_per_A": 0.034}, "notes_on_the_results": {"warnings": ["Alone, the slab of Ba₂ZnN₂ has states deep in its gap, as a face that isn't fully reconstructed does. Its bare levels, the dipole and the work may therefore be far from a real surface's, and so may the line-up where the crystals hardly bond.", "In r²SCAN's narrower gaps the two crystals' bands overlap, so charge that passes between them may make the offsets too small.", "The joined cell has rearranged, moving an atom of N in Ba₂ZnN₂ by 1.5 Å, and another search could end elsewhere."]}, "run_times": ["structure search with the learned potential PET-MAD and D3 (216 atoms): 322 s on 16 vCPUs (Intel Xeon).", "r²SCAN+rVV10 potentials and edges of a bulk crystal in our DFT code, 2 runs (5 to 12 atoms): 5 to 8 s each on 16 vCPUs (AMD EPYC).", "HSE06 band edges of a bulk crystal in our DFT code, 2 runs (5 to 12 atoms): 9 to 22 s each on 16 vCPUs (AMD EPYC, Intel Xeon).", "r²SCAN+rVV10 relaxation of a slab in our DFT code, 2 runs (120 to 216 atoms): 598 to 19,155 s each on 16 vCPUs (Intel Xeon).", "r²SCAN+rVV10 single point of a slab in our DFT code (216 atoms): 2,470 s on 60 vCPUs (Intel Xeon).", "r²SCAN+rVV10 relaxation of a slab in our DFT code (96 atoms): 82 s on 16 vCPUs (AMD EPYC).", "r²SCAN+rVV10 single point of a slab in our DFT code (96 atoms): 70 s on 16 vCPUs (AMD EPYC).", "r²SCAN+rVV10 single point of a slab in our DFT code (120 atoms): 917 s on 16 vCPUs (Intel Xeon)."]}